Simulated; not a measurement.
{"subject": "a clean grain boundary", "material": "TiN (rock salt)", "boundary": "Σ19 (116)[1-10] symmetric tilt boundary", "method": "Plane-wave PAW DFT in our DFT code, at 0 K, without vibrations or spin–orbit coupling. The cell is a periodic bicrystal of 176 atoms, with two equivalent boundaries about 16 Å apart. r²SCAN relaxed its atoms (to 0.01 eV/Å, from a shaken start in place of the program's test for saddles) and its third vector, with the other two held at r²SCAN's bulk lattice. The boundary's energy is the bicrystal's excess over the perfect crystal, on the same k-points in the plane. The work of separation is the energy to part one boundary into two faces in 2 times its repeat, so it has no plastic work and no larger reconstruction. The faces are as the cut leaves them, and may keep part of the boundary. They may also be rough, or rebuild within that repeat as they relax. r²SCAN relaxed the faces on a coarser mesh, and their energy is on one as fine as the bicrystal's. The values in PBEsol and RPBE are single points on r²SCAN's structures, scaled evenly to each method's own bulk volume. The bicrystal's mesh has 64 k-points, a Gaussian smearing of 0.15 eV is extrapolated to none, and the smooth cutoff's middle is 510 eV in r²SCAN, 480 eV in PBEsol and 480 eV in RPBE. The search for lower electronic states was on for these energies.", "search": "Potentials only proposed the structures. 1,176 trials, many with annealing, varied the grains' slide and the boundary's number of atoms, in one coincidence cell alone, at the crystal's own composition. Most ran on the learned potential NEP89, and the learned potential PET-MAD ranked the best. The first two searches, which were independent, ended on the same energy. r²SCAN relaxed 3 candidates, and this is the lowest that ended soundly, or the simplest within 0.003 J/m² plus 0.7% of it. The cut is the weakest that the potential found in 783 trials, in the boundary's own repeat and a larger one. It tried flat and wavy cuts, and others from annealing which side each atom goes to, on a fitted count of broken bonds.", "lab_check": "Our energies of conducting compounds' boundaries have no lab check, as we found no usable measurement.", "our_tests": "These are of samples from all our crystals. Of 62 boundaries searched again, about three times as long and from other seeds, 4 fell by 3 to 5% in energy and no other by over 1%. In 30, grains 1.7 times as thick changed the energy by 1.3% on average (at most 6.5%), and the excess volume by 0.03 Å (10% of its mean). Relaxing 13 again, with no symmetry and the program's own tolerances and test for saddles, left 12 within 0.5%, while one grain of the other transformed. On six, VASP's r²SCAN was within 3% of our DFT code's in the work of separation, and in the energy within 4%, or 0.003 J/m² for a twin of 0.02.", "doubts": ["Its work of separation is an upper bound, as a larger repeat or a further search may find a weaker cut."], "geometry": {"relation": "The upper grain is the lower one turned by 180° about the boundary's normal.", "disorientation_deg": 26.5, "lower_grain's_directions": {"x": "[1-10]", "y": "[33-1]"}, "r²SCAN_lattice_constants_A": [4.232, 4.232, 4.232], "in_series": ["symmetric tilt about [1-10], at 26.5° (the tilt angle, which is 0° on (001))"]}, "boundary_energy_J_m2": {"r²SCAN": 2.495, "PBEsol": 2.638, "RPBE": 1.964}, "work_of_separation_J_m2": {"r²SCAN": 1.53, "PBEsol": 1.52, "RPBE": 1.01}, "agreement": "The methods agree on the sign of the boundary's energy, and span 27% of r²SCAN's value. The methods agree on the sign of the work of separation, and span 34% of r²SCAN's value.", "r²SCAN_plain_faces": {"about": "r²SCAN relaxed the perfect crystal's slab, 14 Å thick or more and in its smallest repeat, at the flat cut on this plane that the potential found weakest. Where the grains' planes differ, it's the mean of their two slabs. They weren't rebuilt, and here lie well above the faces that the boundary's own cut leaves. The work to those faces is the work of that cleaving less the boundary's energy.", "work_of_cleaving_the_perfect_crystal_J_m2": 4.22, "work_of_separation_to_those_faces_J_m2": 1.72}, "r²SCAN_form": {"about": "A bond joins unlike atoms within 2.64 Å, so any between like atoms go uncounted. An atom is disturbed if its nearest shells, of twelve or more atoms, lie, as a root mean square, over a tenth of the shortest bond from their places in either grain. A hole's radius is the distance from its middle to the nearest nucleus. Counts are for one boundary.", "excess_volume_A3_per_A2": 1.2, "repeat_in_coincidence_cells": 1, "repeat's_area_A2": 55.2, "the_boundary's_plane_is": "a glide plane", "disturbed_atoms_per_nm2": 50.7, "net_bonds_missing_per_nm2": 21.7, "bonds_cut_in_separation_per_nm2": 10.9, "shortest_distances_A": {"bicrystal": {"N–N": 2.82, "N–Ti": 1.86, "Ti–Ti": 2.85}, "bulk": {"N–N": 2.99, "N–Ti": 2.12, "Ti–Ti": 2.99}}, "roomiest_hole's_radius_A": {"bicrystal": 2.65, "bulk": 1.83}}, "r²SCAN_sites": {"about": "The 12 most disturbed of the boundary's unlike sites, and then the bulk's.", "columns": ["element", "height_over_the_boundary_A", "in_each_repeat", "bonds", "shortest_bond_A", "mean_bond_A", "voronoi_volume_A3", "bader_charge_e"], "rows": [["Ti", 0.92, 2, 4, 1.86, 2.0, 13.0, 1.56], ["N", 0.94, 2, 4, 1.86, 1.99, 13.3, -1.58], ["Ti", 2.28, 2, 5, 1.98, 2.07, 13.0, 1.87], ["N", 2.1, 2, 5, 2.07, 2.11, 14.9, -1.78], ["Ti", 1.9, 2, 5, 1.99, 2.08, 11.9, 1.85], ["N", 1.74, 2, 5, 2.09, 2.12, 13.7, -1.78], ["Ti", 2.52, 2, 5, 2.05, 2.1, 12.5, 1.62], ["N", 2.54, 2, 5, 2.09, 2.1, 12.8, -1.72], ["Ti", 1.51, 2, 5, 2.06, 2.1, 10.9, 1.83], ["N", 1.34, 2, 5, 2.1, 2.13, 11.8, -1.81], ["Ti", 1.14, 2, 6, 2.09, 2.12, 9.6, 1.89], ["Ti", 2.75, 2, 6, 1.92, 2.1, 9.3, 1.94], ["Ti", "bulk", null, 6, 2.12, 2.12, 9.5, 1.83], ["N", "bulk", null, 6, 2.12, 2.12, 9.5, -1.83]]}, "r²SCAN_other_forms": [{"repeat_in_coincidence_cells": 1, "boundary_energy_J_m2": 2.558, "excess_volume_A3_per_A2": 1.2}, {"repeat_in_coincidence_cells": 1, "boundary_energy_J_m2": 2.658, "excess_volume_A3_per_A2": 0.78}], "r²SCAN_structure": {"about": "The relaxed bicrystal, in Cartesian Å. One boundary lies at z = 16.31, and the other at about 0.", "cell": [[2.993, 0.0, 0.0], [0.0, 18.448, 0.0], [0.0, 0.0, 32.617]], "atoms": ["Ti 0.75 14.95 0.92", "N 0.75 5.67 0.94", "N 2.24 16.32 1.10", "Ti 2.24 7.11 1.14", "N 0.75 8.58 1.34", "Ti 0.75 17.79 1.51", "N 2.24 0.78 1.74", "Ti 2.24 9.95 1.90", "N 0.75 11.41 2.10", "Ti 0.75 2.15 2.28", "Ti 2.24 12.78 2.52", "N 2.24 3.59 2.54", "Ti 0.75 5.05 2.75", "N 0.75 14.29 2.88", "N 2.24 6.55 3.16", "Ti 2.24 15.77 3.20", "N 0.75 17.25 3.49", "Ti 0.75 7.99 3.49", "N 2.24 9.47 3.83", "Ti 2.24 0.23 3.88", "N 0.75 1.70 4.21", "Ti 0.75 10.92 4.25", "N 2.24 12.38 4.53", "Ti 2.24 3.16 4.61", "Ti 0.75 13.83 4.87", "N 0.75 4.61 4.90", "Ti 2.24 6.06 5.21", "N 2.24 15.29 5.24", "N 0.75 7.52 5.56", "Ti 0.75 16.76 5.58", "Ti 2.24 8.98 5.88", "N 2.24 18.20 5.94", "Ti 0.75 1.21 6.26", "N 0.75 10.43 6.27", "Ti 2.24 11.89 6.62", "N 2.24 2.66 6.64", "N 0.75 13.35 6.95", "Ti 0.75 4.12 6.98", "N 2.24 5.59 7.27", "Ti 2.24 14.81 7.31", "N 0.75 16.27 7.63", "Ti 0.75 7.03 7.64", "N 2.24 8.50 7.96", "Ti 2.24 17.71 8.00", "Ti 0.75 9.96 8.31", "N 0.75 0.73 8.34", "Ti 2.24 2.19 8.67", "N 2.24 11.40 8.68", "Ti 0.75 12.87 9.00", "N 0.75 3.64 9.04", "Ti 2.24 5.10 9.33", "N 2.24 14.32 9.36", "N 0.75 6.56 9.67", "Ti 0.75 15.78 9.68", "N 2.24 17.24 10.04", "Ti 2.24 8.01 10.05", "N 0.75 9.47 10.37", "Ti 0.75 0.24 10.43", "Ti 2.24 10.91 10.73", "N 2.24 1.71 10.75", "N 0.75 12.38 11.06", "Ti 0.75 3.16 11.10", "N 2.24 4.62 11.41", "Ti 2.24 13.84 11.44", "Ti 0.75 6.06 11.70", "N 0.75 15.29 11.78", "Ti 2.24 16.75 12.06", "N 2.24 7.52 12.10", "Ti 0.75 8.99 12.43", "N 0.75 18.20 12.48", "N 2.24 10.42 12.82", "Ti 2.24 1.23 12.82", "Ti 0.75 11.91 13.11", "N 0.75 2.68 13.15", "N 2.24 13.38 13.43", "Ti 2.24 4.18 13.56", "N 0.75 5.63 13.77", "Ti 0.75 14.89 13.79", "Ti 2.24 7.07 14.03", "N 2.24 16.26 14.21", "Ti 0.75 17.72 14.41", "N 0.75 8.44 14.57", "Ti 2.24 9.88 14.80", "N 2.24 0.64 14.97", "Ti 0.75 2.12 15.17", "N 0.75 11.35 15.21", "N 2.24 3.56 15.37", "Ti 2.24 12.72 15.39", "Ti 2.24 3.49 17.23", "N 2.24 12.78 17.25", "N 0.75 2.13 17.40", "Ti 0.75 11.34 17.45", "N 2.24 9.87 17.65", "Ti 2.24 0.66 17.81", "N 0.75 17.66 18.05", "Ti 0.75 8.50 18.20", "N 2.24 7.03 18.41", "Ti 2.24 16.29 18.58", "Ti 0.75 5.66 18.82", "N 0.75 14.86 18.84", "Ti 2.24 13.40 19.06", "N 2.24 4.15 19.18", "N 0.75 11.90 19.47", "Ti 0.75 2.68 19.51", "N 2.24 1.20 19.80", "Ti 2.24 10.46 19.80", "N 0.75 8.98 20.14", "Ti 0.75 18.22 20.18", "N 2.24 16.75 20.51", "Ti 2.24 7.53 20.55", "N 0.75 6.07 20.84", "Ti 0.75 15.28 20.92", "Ti 2.24 4.61 21.18", "N 2.24 13.84 21.21", "Ti 0.75 12.39 21.52", "N 0.75 3.16 21.55", "N 2.24 10.93 21.87", "Ti 2.24 1.69 21.88", "Ti 0.75 9.46 22.18", "N 0.75 0.24 22.25", "Ti 2.24 17.24 22.57", "N 2.24 8.02 22.58", "Ti 0.75 6.55 22.93", "N 0.75 15.78 22.95", "N 2.24 5.09 23.26", "Ti 2.24 14.32 23.28", "N 0.75 12.86 23.58", "Ti 0.75 3.64 23.61", "N 2.24 2.18 23.94", "Ti 2.24 11.41 23.94", "N 0.75 9.95 24.27", "Ti 0.75 0.74 24.31", "Ti 2.24 8.49 24.62", "N 2.24 17.72 24.65", "Ti 0.75 16.26 24.98", "N 0.75 7.04 24.98", "Ti 2.24 5.58 25.31", "N 2.24 14.81 25.34", "Ti 0.75 13.35 25.64", "N 0.75 4.13 25.66", "N 2.24 11.89 25.98", "Ti 2.24 2.67 25.99", "N 0.75 1.21 26.35", "Ti 0.75 10.44 26.36", "N 2.24 8.98 26.68", "Ti 2.24 18.21 26.74", "Ti 0.75 7.53 27.04", "N 0.75 16.74 27.05", "N 2.24 6.07 27.37", "Ti 2.24 15.28 27.41", "N 0.75 13.83 27.72", "Ti 0.75 4.61 27.74", "Ti 2.24 12.39 28.00", "N 2.24 3.16 28.09", "Ti 0.75 1.70 28.37", "N 0.75 10.92 28.41", "Ti 2.24 9.46 28.74", "N 2.24 0.25 28.79", "N 0.75 8.03 29.12", "Ti 0.75 17.21 29.12", "Ti 2.24 6.54 29.41", "N 2.24 15.77 29.46", "N 0.75 5.07 29.74", "Ti 0.75 14.27 29.86", "N 2.24 12.81 30.08", "Ti 2.24 3.56 30.10", "Ti 0.75 11.38 30.34", "N 0.75 2.19 30.52", "Ti 2.24 0.73 30.72", "N 2.24 10.01 30.87", "Ti 0.75 8.56 31.11", "N 0.75 17.80 31.28", "Ti 2.24 16.33 31.48", "N 2.24 7.10 31.52", "N 0.75 14.89 31.68", "Ti 0.75 5.73 31.70"]}, "run_times": ["search for the boundary's low forms, on the learned potential NEP89 (in LAMMPS) and the learned potential PET-MAD, 2 runs: 851 to 1,591 s each on 16 vCPUs (AMD EPYC).", "r²SCAN relaxation of the bulk, in our DFT code (2 atoms): 16 s on 16 vCPUs (AMD EPYC).", "r²SCAN relaxation of one form of the boundary, with single points of it and of the perfect crystal, in our DFT code, 3 runs (172 to 176 atoms): 808 to 912 s each on 32 vCPUs (AMD EPYC 9755).", "r²SCAN single points of the bicrystal and the perfect crystal, in our DFT code, 3 runs (172 to 176 atoms): 933 to 1,221 s each on 32 vCPUs (AMD EPYC, Intel Xeon).", "search for the weakest cut, on the learned potential PET-MAD, 2 runs (176 to 352 atoms): 178 to 373 s each on 16 vCPUs (AMD EPYC, Intel Xeon).", "r²SCAN relaxation and single point of the cleaved cell, in our DFT code (176 atoms): 5,323 s on 32 vCPUs (Intel Xeon).", "search for the weakest cut, by annealing on broken bonds and then on the learned potential PET-MAD, 2 runs (176 to 352 atoms): 189 to 670 s each on 16 vCPUs (Intel Xeon).", "r²SCAN relaxation and single point of the cleaved cell, in our DFT code (352 atoms): 285 s on one H100.", "PBEsol relaxation of the bulk, in our DFT code (2 atoms): 14 s on 16 vCPUs (AMD EPYC).", "PBEsol single points of the bicrystal and the perfect crystal, in our DFT code (176 atoms): 506 s on 32 vCPUs (Intel Xeon).", "PBEsol single point of the cleaved cell, in our DFT code (352 atoms): 85 s on one H100.", "RPBE relaxation of the bulk, in our DFT code (2 atoms): 17 s on 16 vCPUs (AMD EPYC).", "RPBE single points of the bicrystal and the perfect crystal, in our DFT code (176 atoms): 412 s on 32 vCPUs (AMD EPYC).", "RPBE single point of the cleaved cell, in our DFT code (352 atoms): 91 s on one H100.", "search for the perfect crystal's weakest flat cut, on the learned potential PET-MAD (82 atoms): 32 s on 8 vCPUs (AMD EPYC).", "r²SCAN relaxation and single point of the cleaved cell, in our DFT code (82 atoms): 1,621 s on 16 vCPUs (AMD EPYC)."]}